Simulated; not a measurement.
{"series": "Adsorption of C2H6 on NHx-ended nitrides", "what_changes": "the nitride", "about": "These values are gathered from the members' own records, and the series may have further members that aren't given here. A pair of members is compared in the methods that have both. The methods disagree on it if two put it in opposite orders, each by more than any stated margin, and it's otherwise too close to tell if one is within that margin. Signs are counted likewise. A percentage is null where the mean size is within the margin. Agreement between methods doesn't show that they're right.", "quantities": [{"quantity": "adsorption energy, in eV", "methods_and_checks": ["Plane-wave PAW DFT, with one adsorbate in a periodic slab's cell. A learned potential proposed the poses, r²SCAN+rVV10 relaxed the best, and the other functionals took its lowest structure, which they relaxed again on metals and left as it was elsewhere, so another form may be lower in them. Each value is for the lowest structure found in which the adsorbate stays whole, counted from the clean slab and the free adsorbate, and is negative for binding. A member that reacted in every start, or in effect in its lowest structure, is missing. Reactions weren't searched for and no barrier was calculated, so a member with no remark on a lower product may be only metastable too. Members can also differ in their cell, as each one's coverage shows, and unlike surfaces in their slab's thickness and in how fully they're ended."], "members": [{"member": "AlN(0001), with NH₂ on three in four of the top Al atoms and NH₃ on the rest", "note": "1.0 per nm²; no bond to the surface; its class is unchecked against measurements", "r²SCAN+rVV10": -0.21, "rev-vdW-DF2": -0.18, "RPBE-D3": -0.23, "HSE06-D3": -0.22, "ωB97M-V": -0.23}, {"member": "β-Si₃N₄(0001) with 6.0 NH₂ and 6.0 NH per nm²", "note": "0.7 per nm²; no bond to the surface; its class is unchecked against measurements", "r²SCAN+rVV10": -0.23, "rev-vdW-DF2": -0.19, "RPBE-D3": -0.25, "HSE06-D3": -0.24, "ωB97M-V": -0.24}, {"member": "TiN(111), with a full layer of NH in the places of the next N", "note": "1.1 per nm²; no bond to the surface; its class is unchecked against measurements", "r²SCAN+rVV10": -0.23, "rev-vdW-DF2": -0.2, "vdW-DF2": -0.22}, {"member": "GaN(0001), with NH₂ on three in four of the top Ga atoms and NH₃ on the rest", "note": "1.0 per nm²; no bond to the surface; its class is unchecked against measurements", "r²SCAN+rVV10": -0.21, "rev-vdW-DF2": -0.18, "RPBE-D3": -0.22, "HSE06-D3": -0.22, "ωB97M-V": -0.22}, {"member": "θ-TaN(0001), with a full layer of NH in the places of the next N", "note": "1.1 per nm²; no bond to the surface; its class is unchecked against measurements", "r²SCAN+rVV10": -0.24, "rev-vdW-DF2": -0.21, "vdW-DF2": -0.23}], "agreement": {"margin": 0.05, "all methods": {"on_each_member's_sign": {"agree": 5, "disagree": 0}, "on_each_pair's_order": {"agree": 0, "disagree": 0, "too_close_to_tell": 10}}, "rev-vdW-DF2 against r²SCAN+rVV10": {"on_each_member's_sign": {"agree": 5, "disagree": 0}, "on_each_pair's_order": {"agree": 0, "disagree": 0, "too_close_to_tell": 10}, "mean_difference": 0.032, "mean_absolute_difference_as_percent_of_the_mean_size": 14.3, "mean_absolute_difference_in_changes_between_members_as_percent_of_their_mean_size": null}, "RPBE-D3 against r²SCAN+rVV10": {"on_each_member's_sign": {"agree": 3, "disagree": 0}, "on_each_pair's_order": {"agree": 0, "disagree": 0, "too_close_to_tell": 3}, "mean_difference": -0.0167, "mean_absolute_difference_as_percent_of_the_mean_size": 7.7, "mean_absolute_difference_in_changes_between_members_as_percent_of_their_mean_size": null}, "HSE06-D3 against r²SCAN+rVV10": {"on_each_member's_sign": {"agree": 3, "disagree": 0}, "on_each_pair's_order": {"agree": 0, "disagree": 0, "too_close_to_tell": 3}, "mean_difference": -0.01, "mean_absolute_difference_as_percent_of_the_mean_size": 4.6, "mean_absolute_difference_in_changes_between_members_as_percent_of_their_mean_size": null}, "ωB97M-V against r²SCAN+rVV10": {"on_each_member's_sign": {"agree": 3, "disagree": 0}, "on_each_pair's_order": {"agree": 0, "disagree": 0, "too_close_to_tell": 3}, "mean_difference": -0.0133, "mean_absolute_difference_as_percent_of_the_mean_size": 6.2, "mean_absolute_difference_in_changes_between_members_as_percent_of_their_mean_size": null}, "vdW-DF2 against r²SCAN+rVV10": {"on_each_member's_sign": {"agree": 2, "disagree": 0}, "on_each_pair's_order": {"agree": 0, "disagree": 0, "too_close_to_tell": 1}, "mean_difference": 0.01, "mean_absolute_difference_as_percent_of_the_mean_size": 4.3, "mean_absolute_difference_in_changes_between_members_as_percent_of_their_mean_size": null}}}]}